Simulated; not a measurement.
{"formula": "Ti10AlSb5", "space_group": "I422", "property": "plasma frequency and Fermi velocity", "method": {"name": "r²SCAN", "program": "The DFT code and BoltzTraP2 26.3.1", "known_error": "In our tests on 28 metals, its plasma frequencies missed the measured ones by 13% in the median and were mostly too high, most of all in the magnets Fe and FeSn, at 1.7 and 2.6 times the measured."}, "notes": ["BoltzTraP2 interpolated the bands from 468 irreducible k-points. The sums over the Fermi surface are at 300 K, without spin–orbit coupling. The plasma frequency is Drude's, unscreened. All electrons are taken to have one mean free path λ, which isn't calculated. Correlations that make electrons heavier are left out.", "These are the figures of the magnetic order that is given, and can change much with that order."], "caution": "The crystal's structure or ground state is in some doubt; see the notes after the results.", "values": {"plasma_frequency_eV": 2.06, "rms_fermi_velocity_1e5_m_per_s": 1.84, "resistivity_times_mean_free_path_1e-16_ohm_m2": 23.4, "lowest_plasma_frequency_eV": 1.63, "highest_plasma_frequency_eV": 2.73, "resistivity_times_mean_free_path_along_best_axis_1e-16_ohm_m2": 14.9, "resistivity_times_mean_free_path_along_worst_axis_1e-16_ohm_m2": 32.8, "spin_polarisation_of_current_percent": 7}, "structure": {"cell": {"a": 10.484, "c": 5.283}, "sites": [["Ti", "4c", 0, 0.5, 0], ["Ti", "16k", 0.0762, 0.2226, 0.2403], ["Al", "2a", 0, 0, 0], ["Sb", "2b", 0, 0, 0.5], ["Sb", "8j", 0.1634, 0.6634, 0.25]], "relaxed_in": "r²SCAN", "starting_structure": "a guess, made by putting other elements into another crystal's structure, and relaxing or resizing it with learned potentials"}, "ground_state": {"method": "r²SCAN", "program": "dft", "energy_above_hull_meV_per_atom": 0, "magnetic_order": "ferromagnetic", "kind_of_order_is_decided_in_this_method": false}, "notes_on_the_results": {"notes": ["The plasma frequency is 1.63 eV in the ab plane and 2.73 along c, with a root mean square of 2.06.", "The resistivity times λ is 32.8 × 10⁻¹⁶ Ω m² in the ab plane and 14.9 along c, with a harmonic mean of 23.4.", "The mean plasma frequency is 1.51 eV for the majority spin and 1.41 eV for the minority spin, which add in squares. In these sums the two spins have 0.45 and 0.42 states per eV and atom, with root-mean-square velocities of 1.87 and 1.81 × 10⁵ m/s. With one relaxation time, the current's spin polarisation is 7%, in favour of the majority spin.", "The remaining notes are on the crystal's structure and ground state.", "The magnetic order is undecided, since the lowest states are too close to rank with confidence. DFT often gives a metal weak moments that the real one lacks, so this one's may not be real."]}, "run_times": {"this_property": ["r²SCAN single point with band energies, 7 runs (16 atoms, 320 k-points, spin-polarised): from 49 s (bands at 42 k-points) to 2.4 min (bands at 468 k-points) on 16 vCPUs (AMD EPYC), summing to 12 min.", "BoltzTraP2, band interpolation and Boltzmann transport, 4 runs (16 atoms): from 6 s (18 bands, 42 irreducible k-points) to 13 s (19 bands, 468 irreducible k-points) on 4 vCPUs (AMD EPYC), summing to 32 s.", "Together these used 3.2 vCPU-hours."]}}